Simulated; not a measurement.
{"material": "I4₁/amd ZrSiO₄(110) on P4/nmm SrHCl(001)", "family": "junctions of semiconductors and insulators", "design": {"substrate": "SrHCl", "film": "ZrSiO4", "fit": 1}, "method": "One abrupt interface between two stoichiometric slabs in vacuum, at 0 K, with the film strained to the substrate. Indices are on the axes of each space group's standard setting. Each crystal was relaxed beforehand in r²SCAN+rVV10 in VASP. The learned potential PET-MAD ranked its faces and endings, and with D3 chose the arrangement, and but for magnetic metals and some other magnets set the film's thinning and inner displacements and each slab's far face, which DFT holds as they are. r²SCAN+rVV10 in our DFT code (PAW, 480 eV, dipole correction) relaxed up to 6 Å on each side of the interface, and the same atoms of each slab alone, for up to three pairs of endings. The values are those of the pair with the highest work of separation less the cost of its two cuts, which is the potential's less what the bare slabs gain in DFT. Band edges are those of the unstrained bulk crystals in HSE06, plus any spin–orbit shift from r²SCAN in VASP, lined up by the atoms' potentials in each slab's middle, and followed to the interface along any field there.", "check_against_measurements": {"summary": "The valence offsets were compared with published measurements on 103 pairs, whatever face was measured, and the conduction offsets on 40, many of them derived from measured gaps. They were 0.91 and 0.93 eV off (root mean square). Half of the valence offsets were within 0.38 eV, but 19 missed by over 1 eV, and the worst by 3.9 eV. Sorted afterwards, those with a face that is said to be made neutral by a partly filled plane, or with a warning of a field, did no better than predicting no change, and those with a gap of over 6 eV were about 1.2 eV off. The work and the dipole are unchecked. About a fifth of the library was added after this comparison: most of its magnets, ordered alloys and semimetals, every crystal of over 24 atoms, and those with Pr, Nd or a noble gas.", "properties": {"valence offset": {"bar": "missed, with a mean error in a change of 0.92 eV, against a bar of 0.35 and 1.76 for predicting no change", "least_change_taken_as_resolved": "0.95 eV"}, "conduction offset": {"bar": "missed, with a mean error in a change of 0.70 eV, against a bar of 0.35 and 1.42 for predicting no change", "least_change_taken_as_resolved": "0.95 eV"}}}, "warnings": ["Nothing tests how far the two crystals would react in time, or whether this interface could be grown. Other faces, endings or oxygen contents can give very different values."], "substrate": {"formula": "SrHCl", "space_group": "P4/nmm", "lattice_lengths_A": [4.085, 4.085, 6.942], "face": "(001)", "cells_in_the_ending": 1, "outer_planes_before_relaxing": "Cl, Sr at 1.0 Å, H₂ at 2.4 Å", "on_the_relaxed_bare_face": "each element's outermost atom lies at a depth of 0.0 Å for Cl, 1.1 Å for Sr and 2.5 Å for H", "hse06_gap_eV": 5.04, "r2scan_rvv10_gap_without_spin_orbit_coupling_eV": 4.34, "spin_orbit_coupling_included": true, "bare_ionisation_energy_eV": 6.92, "bare_electron_affinity_eV": 1.88}, "film": {"formula": "ZrSiO4", "space_group": "I4_1/amd", "lattice_lengths_A": [6.605, 6.605, 5.99], "face": "(110)", "cells_in_the_ending": 1, "outer_planes_before_relaxing": "O₂, ZrSi at 0.9 Å, O₂ at 1.7 Å, O₂ at 2.3 Å", "on_the_relaxed_bare_face": "each element's outermost atom lies at a depth of 0.0 Å for O, 0.8 Å for Si and 1.1 Å for Zr", "note": "The lattice lengths are the unstrained crystal's, and the bare levels the strained film's.", "hse06_gap_eV": 6.49, "r2scan_rvv10_gap_without_spin_orbit_coupling_eV": 5.27, "spin_orbit_coupling_included": true, "bare_ionisation_energy_eV": 9.4, "bare_electron_affinity_eV": 2.91}, "fit": "3 cells of ZrSiO₄(110) on 5 of SrHCl(001), with [001] along [110], in 83.4 Å² and 234 atoms; the film is strained by +3.1% and −3.6% in the plane and +0.0% along its normal", "values": {"valence_offset_eV": -2.51, "conduction_offset_eV": -1.06, "work_of_separation_J_per_m2": 0.22, "shortest_distance_across_A": 2.75, "interface_dipole_eV": -0.03, "alignment": "staggered (type II), with the lower conduction edge in ZrSiO₄ and the higher valence edge in SrHCl"}, "standard_errors": {}, "definitions": {"valence_offset_eV": "The film's valence edge less the substrate's.", "conduction_offset_eV": "The film's conduction edge less the substrate's.", "work_of_separation_J_per_m2": "The energy to part the interface into two relaxed slabs, with the film still strained.", "shortest_distance_across_A": "The shortest distance between an atom of the substrate and one of the film.", "interface_dipole_eV": "How far joining raises the film's levels against the substrate's, from where a common vacuum level puts them."}, "search": ["the learned potential PET-MAD, with D3's dispersion, relaxed 32 placings, and has a work of separation of 0.45 J/m² for this one", "SrHCl ends, before relaxing and in one cell of its face, in Cl, Sr at 1.0 Å, H₂ at 2.4 Å", "ZrSiO₄ ends, before relaxing and in one cell of its face, in O₂, ZrSi at 0.9 Å, O₂ at 1.7 Å, O₂ at 2.3 Å"], "other_endings": [], "bonding": "shortest distance across 2.75 Å (O–Cl, the film's atom first); contacts within 1.17 times their covalent radii and 0.7 Å of both atoms' shortest: O–Sr 4.8 per nm² at 2.76–3.00 Å, Zr–Cl 1.2 per nm² at 3.23 Å", "structure": {"cell_A": [[4.085, 4.085, 0.0], [-12.254, 8.169, 0.0], [0.0, 0.0, 53.76]], "symbols": "Cl Sr H H Sr Cl Cl Sr H H Sr Cl Cl Sr H H Sr Cl Cl Sr H H Sr Cl Cl Sr H H Sr Cl Cl Sr H H Sr Cl Cl Sr H H Sr Cl Cl Sr H H Sr Cl Cl Sr H H Sr Cl Cl Sr H H Sr Cl Cl Sr H H Sr Cl Cl Sr H H Sr Cl Cl Sr H H Sr Cl Cl Sr H H Sr Cl Cl Sr H H Sr Cl O O Zr Si O O O O Zr Si O O O O Zr Si O O O O Zr Si O O O O Zr Si O O O O Zr Si O O O O Zr Si O O O O Zr Si O O O O Zr Si O O O O Zr Si O O O O Zr Si O O O O Zr Si O O O O Zr Si O O O O Zr Si O O O O Zr Si O O O O Zr Si O O O O Zr Si O O O O Zr Si O O O O Zr Si O O O O Zr Si O O O O Zr Si O O O O Zr Si O O O O Zr Si O O O O Zr Si O O", "substrate_atoms": 90, "positions_from_the_learned_potential_A": [[-6.12, 8.17, 7.34], [-8.17, 10.21, 8.45], [-8.17, 8.17, 9.86], [-6.13, 10.21, 9.86], [-6.13, 8.17, 11.25], [-8.17, 10.21, 12.31], [-6.13, 8.17, 14.36], [-8.17, 10.21, 15.4], [-8.17, 8.17, 16.8], [-6.13, 10.21, 16.8], [-6.13, 8.17, 18.21], [-8.17, 10.21, 19.25], [-6.13, 8.17, 21.3], [-8.09, 10.19, 22.43], [-8.09, 8.16, 23.8], [-6.04, 10.21, 23.82], [-6.13, 8.27, 25.53], [-8.23, 10.43, 25.74], [-2.04, 4.09, 7.34], [-4.08, 6.13, 8.45], [-4.08, 4.09, 9.86], [-2.04, 6.13, 9.86], [-2.04, 4.09, 11.25], [-4.08, 6.13, 12.31], [-2.04, 4.08, 14.36], [-4.08, 6.13, 15.4], [-4.08, 4.08, 16.8], [-2.04, 6.13, 16.8], [-2.04, 4.08, 18.21], [-4.08, 6.13, 19.25], [-2.04, 4.08, 21.3], [-4.13, 6.14, 22.54], [-4.16, 4.09, 23.82], [-2.14, 6.13, 23.84], [-2.04, 3.96, 25.14], [-3.94, 5.76, 26.52], [-6.12, 4.09, 7.34], [-8.17, 6.13, 8.45], [-4.08, 8.17, 9.86], [-6.13, 6.13, 9.86], [-6.13, 4.09, 11.25], [-8.17, 6.13, 12.31], [-6.13, 4.08, 14.36], [-8.17, 6.13, 15.4], [-4.08, 8.17, 16.8], [-6.13, 6.13, 16.8], [-6.13, 4.08, 18.21], [-8.17, 6.13, 19.25], [-6.13, 4.08, 21.3], [-8.12, 6.12, 22.54], [-4.08, 8.17, 24.05], [-6.13, 6.13, 24.03], [-2.04, 8.06, 25.54], [-8.32, 6.51, 26.5], [-10.21, 8.17, 7.34], [0.0, 2.05, 8.45], [0.0, 0.0, 9.86], [2.04, 2.04, 9.86], [-10.21, 8.17, 11.25], [-0.0, 2.04, 12.31], [-10.21, 8.17, 14.36], [-0.0, 2.04, 15.4], [0.0, 0.0, 16.8], [2.04, 2.04, 16.8], [-10.21, 8.17, 18.21], [-0.0, 2.04, 19.25], [-10.21, 8.17, 21.3], [-0.0, 2.04, 22.3], [-12.21, 8.2, 23.55], [-10.2, 10.19, 23.55], [-10.22, 8.3, 25.11], [-0.0, 2.04, 25.8], [2.04, 4.09, 7.34], [0.0, 6.13, 8.45], [0.0, 4.09, 9.86], [-2.04, 2.04, 9.86], [2.04, 4.09, 11.25], [0.0, 6.13, 12.31], [2.04, 4.08, 14.36], [0.0, 6.13, 15.4], [-0.0, 4.08, 16.8], [-2.04, 2.04, 16.8], [2.04, 4.08, 18.21], [0.0, 6.13, 19.25], [2.04, 4.08, 21.3], [-0.08, 6.15, 22.44], [-0.05, 4.05, 23.55], [-2.07, 2.06, 23.56], [2.04, 4.08, 24.77], [0.06, 5.89, 25.76], [-4.76, 5.0, 46.42], [-0.72, 0.48, 46.42], [-0.02, 2.06, 45.33], [2.02, 4.11, 45.62], [-3.39, 4.1, 44.66], [1.98, 5.48, 44.67], [-0.61, 6.16, 43.96], [-0.79, 3.42, 43.96], [-2.74, 2.75, 43.14], [-7.51, 11.6, 43.1], [0.65, 4.91, 42.24], [-2.05, 4.67, 42.24], [-1.37, 1.94, 41.67], [-4.12, 3.55, 41.67], [2.02, 4.11, 40.79], [-0.02, 2.06, 40.79], [-0.14, 0.71, 39.92], [-5.34, 4.78, 39.92], [-2.62, 4.1, 39.33], [1.22, 5.48, 39.33], [-7.51, 11.6, 38.45], [-2.74, 2.74, 38.45], [-1.39, 2.87, 37.58], [-0.01, 6.71, 37.58], [-4.77, 5.35, 36.99], [3.37, 4.23, 36.99], [-1.38, 7.51, 36.12], [2.02, 4.11, 36.12], [-3.55, 4.12, 35.24], [-1.94, 1.37, 35.25], [-0.58, 6.14, 34.66], [-0.82, 3.44, 34.66], [-2.74, 2.75, 33.78], [-7.51, 11.59, 33.78], [0.63, 4.91, 32.85], [-2.06, 4.67, 32.92], [-1.38, 1.94, 32.23], [-4.15, 3.59, 32.35], [2.02, 4.11, 31.37], [-0.02, 2.07, 31.38], [-0.12, 0.7, 30.5], [-5.38, 4.8, 30.57], [-2.72, 4.11, 30.05], [1.36, 5.47, 29.74], [-0.77, 4.88, 29.26], [-2.86, 2.87, 28.98], [-1.67, 3.46, 28.0], [-0.26, 6.67, 28.4], [0.68, 3.64, 46.42], [-7.52, 7.29, 46.42], [-6.83, 8.87, 45.33], [-8.87, 6.83, 45.62], [2.06, 2.74, 44.66], [-8.91, 8.2, 44.67], [-11.5, 8.88, 43.96], [-7.6, 10.23, 43.96], [-9.55, 9.55, 43.14], [-6.15, 6.15, 43.1], [-10.24, 7.63, 42.24], [-8.86, 11.47, 42.24], [-8.18, 8.75, 41.67], [1.33, 2.19, 41.67], [-8.87, 6.83, 40.79], [-6.83, 8.87, 40.79], [-6.95, 7.52, 39.92], [0.1, 3.42, 39.92], [-9.43, 10.9, 39.33], [-9.67, 8.2, 39.33], [-6.15, 6.15, 38.45], [-9.55, 9.55, 38.45], [-8.2, 9.68, 37.58], [-10.9, 9.43, 37.58], [0.67, 3.98, 36.99], [-7.52, 6.95, 36.99], [-0.02, 2.07, 36.12], [-8.87, 6.83, 36.12], [1.9, 2.76, 35.24], [-8.75, 8.18, 35.25], [-11.47, 8.86, 34.66], [-7.63, 10.24, 34.66], [-9.55, 9.55, 33.78], [-6.15, 6.15, 33.78], [-10.23, 7.62, 32.92], [-8.84, 11.48, 32.85], [-8.14, 8.71, 32.36], [1.34, 2.19, 32.23], [-8.85, 6.81, 31.49], [-6.8, 8.83, 31.48], [-6.91, 7.5, 30.57], [0.08, 3.43, 30.49], [2.68, 2.74, 29.74], [-9.58, 8.19, 30.07], [-7.44, 11.5, 29.27], [-9.44, 9.43, 28.99], [-7.96, 9.72, 28.4], [-10.62, 8.83, 28.01], [-6.13, 10.45, 46.42], [-2.08, 5.93, 46.42], [-1.38, 7.51, 45.33], [-3.42, 5.47, 45.62], [-4.75, 9.55, 44.66], [-3.46, 6.84, 44.67], [-6.06, 7.52, 43.96], [-6.24, 4.78, 43.96], [-4.11, 8.19, 43.14], [-0.7, 4.79, 43.1], [-4.79, 6.27, 42.24], [-7.5, 6.03, 42.24], [-2.73, 7.39, 41.67], [-5.48, 8.99, 41.67], [-3.42, 5.47, 40.79], [-1.38, 7.51, 40.79], [-1.5, 6.16, 39.92], [-6.71, 10.22, 39.92], [-8.07, 5.46, 39.33], [-4.23, 6.84, 39.33], [-0.7, 4.79, 38.45], [-4.1, 8.19, 38.45], [-2.75, 8.32, 37.58], [-5.45, 8.07, 37.58], [-6.13, 10.79, 36.99], [-2.07, 5.59, 36.99], [-6.83, 8.87, 36.12], [-3.42, 5.47, 36.12], [-4.91, 9.56, 35.24], [-3.3, 6.82, 35.25], [-6.02, 7.5, 34.66], [-6.27, 4.8, 34.66], [-4.1, 8.19, 33.78], [-0.7, 4.79, 33.78], [-4.81, 6.27, 32.89], [-7.48, 6.03, 32.89], [-2.77, 7.44, 32.3], [-5.43, 8.95, 32.3], [-3.44, 5.49, 31.49], [-1.4, 7.55, 31.48], [-1.5, 6.15, 30.69], [-6.71, 10.23, 30.69], [-8.17, 5.48, 29.83], [-4.12, 6.82, 29.84], [-6.15, 6.15, 29.18], [-4.1, 8.19, 28.92], [-2.72, 8.54, 28.09], [-5.47, 7.83, 28.08]], "relaxed_positions_A": [[-6.12, 8.17, 7.34], [-8.17, 10.21, 8.45], [-8.17, 8.17, 9.86], [-6.13, 10.21, 9.86], [-6.13, 8.17, 11.25], [-8.17, 10.21, 12.31], [-6.13, 8.17, 14.36], [-8.17, 10.21, 15.4], [-8.17, 8.17, 16.8], [-6.13, 10.21, 16.8], [-6.13, 8.17, 18.21], [-8.17, 10.21, 19.25], [-6.13, 8.17, 21.3], [-8.1, 10.2, 22.32], [-8.09, 8.18, 23.81], [-6.02, 10.22, 23.83], [-6.15, 8.3, 25.43], [-8.24, 10.51, 25.85], [-2.04, 4.09, 7.34], [-4.08, 6.13, 8.45], [-4.08, 4.09, 9.86], [-2.04, 6.13, 9.86], [-2.04, 4.09, 11.25], [-4.08, 6.13, 12.31], [-2.04, 4.08, 14.36], [-4.08, 6.13, 15.4], [-4.08, 4.08, 16.8], [-2.04, 6.13, 16.8], [-2.04, 4.08, 18.21], [-4.08, 6.13, 19.25], [-2.04, 4.08, 21.3], [-4.12, 6.12, 22.44], [-4.17, 4.07, 23.82], [-2.14, 6.12, 23.84], [-2.03, 3.93, 25.09], [-3.99, 5.67, 26.68], [-6.12, 4.09, 7.34], [-8.17, 6.13, 8.45], [-4.08, 8.17, 9.86], [-6.13, 6.13, 9.86], [-6.13, 4.09, 11.25], [-8.17, 6.13, 12.31], [-6.13, 4.08, 14.36], [-8.17, 6.13, 15.4], [-4.08, 8.17, 16.8], [-6.13, 6.13, 16.8], [-6.13, 4.08, 18.21], [-8.17, 6.13, 19.25], [-6.13, 4.08, 21.3], [-8.13, 6.13, 22.43], [-4.08, 8.17, 24.04], [-6.13, 6.12, 24.03], [-2.02, 8.04, 25.45], [-8.27, 6.62, 26.69], [-10.21, 8.17, 7.34], [0.0, 2.05, 8.45], [0.0, 0.0, 9.86], [2.04, 2.04, 9.86], [-10.21, 8.17, 11.25], [0.0, 2.04, 12.31], [-10.21, 8.17, 14.36], [0.0, 2.04, 15.4], [0.0, 0.0, 16.8], [2.04, 2.04, 16.8], [-10.21, 8.17, 18.21], [0.0, 2.04, 19.25], [-10.21, 8.17, 21.3], [-0.0, 2.04, 22.23], [-12.19, 8.2, 23.54], [-10.19, 10.19, 23.55], [-10.22, 8.31, 25.07], [-0.01, 2.04, 25.85], [2.04, 4.09, 7.34], [0.0, 6.13, 8.45], [0.0, 4.09, 9.86], [-2.04, 2.04, 9.86], [2.04, 4.09, 11.25], [0.0, 6.13, 12.31], [2.04, 4.08, 14.36], [0.0, 6.13, 15.4], [0.0, 4.08, 16.8], [-2.04, 2.04, 16.8], [2.04, 4.08, 18.21], [0.0, 6.13, 19.25], [2.04, 4.08, 21.3], [-0.07, 6.14, 22.32], [-0.07, 4.05, 23.54], [-2.08, 2.07, 23.55], [2.04, 4.08, 24.73], [0.07, 5.81, 25.89], [-4.76, 5.0, 46.37], [-0.71, 0.49, 46.36], [-0.02, 2.07, 45.28], [2.02, 4.11, 45.56], [-3.38, 4.11, 44.61], [1.98, 5.48, 44.62], [-0.61, 6.16, 43.9], [-0.79, 3.42, 43.9], [-2.74, 2.75, 43.09], [-7.5, 11.6, 43.04], [0.66, 4.91, 42.19], [-2.05, 4.67, 42.19], [-1.37, 1.95, 41.61], [-4.11, 3.55, 41.61], [2.03, 4.11, 40.74], [-0.02, 2.07, 40.74], [-0.14, 0.72, 39.86], [-5.34, 4.78, 39.86], [-2.62, 4.1, 39.27], [1.22, 5.48, 39.27], [-7.51, 11.6, 38.4], [-2.74, 2.75, 38.4], [-1.39, 2.87, 37.53], [-0.0, 6.71, 37.52], [-4.77, 5.35, 36.94], [3.38, 4.23, 36.94], [-1.38, 7.51, 36.06], [2.03, 4.11, 36.07], [-3.54, 4.12, 35.19], [-1.94, 1.38, 35.19], [-0.58, 6.14, 34.6], [-0.82, 3.44, 34.6], [-2.74, 2.75, 33.73], [-7.5, 11.6, 33.73], [0.64, 4.91, 32.82], [-2.07, 4.67, 32.89], [-1.38, 1.95, 32.2], [-4.15, 3.59, 32.32], [2.02, 4.11, 31.3], [-0.02, 2.07, 31.34], [-0.13, 0.7, 30.47], [-5.37, 4.82, 30.54], [-2.68, 4.11, 30.06], [1.36, 5.47, 29.7], [-0.77, 4.9, 29.19], [-2.86, 2.88, 28.97], [-1.67, 3.45, 28.0], [-0.28, 6.73, 28.46], [0.68, 3.64, 46.37], [-7.52, 7.29, 46.36], [-6.83, 8.87, 45.28], [-8.87, 6.83, 45.56], [2.06, 2.74, 44.61], [-8.91, 8.21, 44.62], [-11.5, 8.88, 43.9], [-7.6, 10.23, 43.9], [-9.55, 9.56, 43.09], [-6.14, 6.15, 43.04], [-10.24, 7.64, 42.19], [-8.86, 11.48, 42.19], [-8.17, 8.75, 41.61], [1.33, 2.19, 41.61], [-8.87, 6.83, 40.74], [-6.82, 8.87, 40.74], [-6.95, 7.52, 39.86], [0.1, 3.42, 39.86], [-9.43, 10.91, 39.27], [-9.67, 8.2, 39.27], [-6.14, 6.15, 38.4], [-9.55, 9.55, 38.4], [-8.2, 9.68, 37.53], [-10.9, 9.43, 37.52], [0.68, 3.99, 36.94], [-7.52, 6.96, 36.94], [-0.02, 2.07, 36.06], [-8.87, 6.83, 36.07], [1.9, 2.76, 35.19], [-8.74, 8.18, 35.19], [-11.47, 8.86, 34.6], [-7.63, 10.25, 34.6], [-9.55, 9.56, 33.73], [-6.14, 6.15, 33.73], [-10.22, 7.63, 32.89], [-8.85, 11.48, 32.82], [-8.13, 8.71, 32.32], [1.34, 2.19, 32.2], [-8.84, 6.8, 31.42], [-6.8, 8.83, 31.44], [-6.92, 7.49, 30.53], [0.09, 3.44, 30.47], [2.68, 2.75, 29.71], [-9.6, 8.2, 30.06], [-7.43, 11.49, 29.2], [-9.43, 9.42, 28.98], [-7.92, 9.67, 28.45], [-10.62, 8.85, 28.0], [-6.12, 10.45, 46.37], [-2.08, 5.93, 46.36], [-1.38, 7.51, 45.28], [-3.42, 5.47, 45.56], [-4.75, 9.55, 44.61], [-3.46, 6.84, 44.62], [-6.05, 7.52, 43.9], [-6.24, 4.78, 43.9], [-4.1, 8.2, 43.09], [-0.7, 4.79, 43.04], [-4.79, 6.27, 42.19], [-7.49, 6.03, 42.19], [-2.73, 7.39, 41.61], [-5.47, 9.0, 41.61], [-3.42, 5.47, 40.74], [-1.38, 7.51, 40.74], [-1.5, 6.16, 39.86], [-6.7, 10.23, 39.86], [-8.06, 5.46, 39.27], [-4.22, 6.84, 39.27], [-0.7, 4.79, 38.4], [-4.1, 8.19, 38.4], [-2.75, 8.32, 37.53], [-5.45, 8.07, 37.52], [-6.13, 10.79, 36.94], [-2.07, 5.59, 36.94], [-6.82, 8.88, 36.06], [-3.42, 5.47, 36.07], [-4.91, 9.57, 35.19], [-3.3, 6.82, 35.19], [-6.02, 7.5, 34.6], [-6.27, 4.8, 34.6], [-4.1, 8.19, 33.73], [-0.7, 4.79, 33.73], [-4.8, 6.27, 32.87], [-7.49, 6.03, 32.86], [-2.77, 7.45, 32.27], [-5.43, 8.94, 32.26], [-3.44, 5.5, 31.42], [-1.4, 7.56, 31.43], [-1.5, 6.14, 30.67], [-6.7, 10.25, 30.68], [-8.16, 5.48, 29.82], [-4.13, 6.83, 29.82], [-6.14, 6.15, 29.07], [-4.1, 8.19, 28.89], [-2.71, 8.51, 28.08], [-5.48, 7.87, 28.08]], "largest_force_eV_per_A": 0.03}, "run_times": ["structure search with the learned potential PET-MAD and D3 (234 atoms): 668 s on 16 vCPUs (AMD EPYC).", "r²SCAN+rVV10 potentials and edges of a bulk crystal in our DFT code, 2 runs (6 to 12 atoms): 5 to 6 s each on 16 vCPUs (AMD EPYC).", "HSE06 band edges of a bulk crystal in our DFT code, 2 runs (6 to 12 atoms): 9 to 14 s each on 16 vCPUs (AMD EPYC, Intel Xeon).", "r²SCAN+rVV10 relaxation of a slab in our DFT code, 3 runs (90 to 234 atoms): 152 to 1,205 s each on 16 vCPUs (Intel Xeon).", "r²SCAN+rVV10 single point of a slab in our DFT code, 3 runs (90 to 234 atoms): 51 to 581 s each on 16 vCPUs (Intel Xeon)."]}